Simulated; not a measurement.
{"formula": "KLi6RhO6", "space_group": "R-3m", "property": "magnetocrystalline anisotropy and orbital moments", "method": {"name": "r²SCAN with spin–orbit coupling, by second variation with a local stand-in for r²SCAN's exchange–correlation kernel in the spins' response", "program": "dft", "known_error": "On 20 ferromagnetic metals in our tests, given their measured structures and orders, it had the measured easy direction for 15 and the anisotropy constant within a factor of two for 10, but another order can reverse its sign."}, "notes": ["These values belong to the calculated collinear order, which may well not be the real one, and another order would have others.", "The finest k-mesh has 2,744 points, with 84 empty bands and a smearing of 0.1 eV.", "The remaining notes are on the crystal's structure and ground state.", "Without a U, r²SCAN can turn an insulating oxide or halide with moments into a metal.", "r²SCAN can give a metal moments that are too large, or that the real one lacks, and can choose the wrong order."], "caution": "The crystal's structure or ground state is in some doubt; see the notes after the results.", "structure": {"cell": {"a": 8.127, "c": 7.09}, "sites": [["K", "3a", 0, 0, 0], ["Li", "18g", 0.3376, 0, 0.5], ["Rh", "3b", 0, 0, 0.5], ["O", "18h", 0.1173, 0.8827, 0.657]], "relaxed_in": "r²SCAN", "starting_structure": "a guess, made by putting other elements into another crystal's structure, and relaxing or resizing it with learned potentials"}, "values": {"anisotropy_constant_MJ_per_m3": null}, "ground_state": {"method": "r²SCAN", "program": "dft", "energy_above_hull_meV_per_atom": 0, "magnetic_order": "ferromagnetic"}, "notes_on_the_results": {"notes": ["None of the figures below is given as a value, since it is an oxide or a halide that comes out as a metal, which is often false and then spoils the anisotropy.", "Spin–orbit coupling is added to the collinear state by second variation. In r²SCAN the spin moments within atomic spheres are Rh 0.99, O 0.12 μB. The net spin moment gives μ₀M = 0.17 T.", "The easy axis comes out as c. Spins at right angles to it, along a, cost 5.40 meV per magnetic atom more, so K = 6.40 MJ/m³, to within about 0.41 from the k-points and their smearing.", "Orbital moments within atomic spheres, in second variation, with the spins along c and then along a, and positive where parallel to the atom's spin: Rh 0.149 and 0.108; O 0.011 and 0.007 μB.", "The remaining notes are on the crystal's structure and ground state.", "The Rh ions lie on a symmetry axis and, by a rough count from the net moment, may have their d level partly filled. Uniform strains that split it led to no clearly lower state, but no run started from a Jahn–Teller distortion that alternates from ion to ion. So r²SCAN could have missed a gap that needs such a distortion, or an order of the orbitals or charges.", "The ground state's Fermi level lies about 0.3 eV above a gap of about 0.3 eV, with 1 electron between them for every 14 atoms, and about 0.4 eV below a gap of about 1.9 eV, with 2 holes between them for every 14 atoms.", "The ground state leaves out spin–orbit coupling, which is strong on Rh, and can change or remove the moments, and with them the order and any gap."]}, "run_times": {"this_property": ["r²SCAN single point with force-theorem magnetic anisotropy, 2 runs (14 atoms, 7×7×7 k-mesh, spin-polarised): 16 s and 90 s (14×14×14 k-mesh for the non-self-consistent bands) on 16 vCPUs (Intel Xeon).", "pymatgen, Ewald sums of magnetic dipoles: 1 s on 4 vCPUs (AMD EPYC).", "Together these used 28 vCPU-minutes."]}}